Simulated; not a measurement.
{"material": "P-3m1 Ti₂O(01-11) on I-42m Cu₂ZnGeSe₄(001)", "family": "metals on semiconductors and insulators", "design": {"substrate": "Cu2ZnGeSe4", "film": "Ti2O", "fit": 1}, "method": "One abrupt interface between two stoichiometric slabs in vacuum, at 0 K, with the film strained to the substrate. Indices are on the axes of each space group's standard setting. Each crystal was relaxed beforehand in r²SCAN+rVV10 in VASP. The learned potential PET-MAD ranked its faces and endings, and with D3 chose the arrangement, and but for magnetic metals and some other magnets set the film's thinning and inner displacements and each slab's far face, which DFT holds as they are. r²SCAN+rVV10 in our DFT code (PAW, 480 eV, dipole correction) relaxed up to 6 Å on each side of the interface, and the same atoms of each slab alone, for up to three pairs of endings. The values are those of the pair with the highest work of separation less the cost of its two cuts, which is the potential's less what the bare slabs gain in DFT. Band edges are those of the unstrained bulk crystals in HSE06, plus any spin–orbit shift from r²SCAN in VASP, lined up by the atoms' potentials in each slab's middle, and followed to the interface along any field there.", "check_against_measurements": {"summary": "The barriers were compared with published measurements on 249 pairs, whatever face was measured and with a pair's two barriers related by its measured gap, and were 0.45 eV off for electrons and 0.53 for holes (root mean square), with the largest misses on wide gaps. Their differences between two substrates under one metal beat predicting none, though for electrons only narrowly without the gaps of over 5 eV, but those between two metals on one substrate didn't: they were 0.44 eV off against 0.38, though 70% of those measured at 0.2 eV or more had the right sign. The works were compared with those of 62 pairs, mostly from liquid drops on ceramics or glass and then raised by 28% (the median by which the solid metals' calculated surface energies exceed their liquids' measured surface tensions), and were 0.76 J/m² too high on average, most of all on nitrides, SiC and diamond, and their differences were worse than predicting none (1.04 against 0.54 J/m²). The dipole is unchecked. Where two metals' barriers were calculated to differ by 0.65 eV or more, the measured difference was typically a third of that, so a ranking of metals is the calculation's, and may not hold in real contacts. The 25 electron barriers that were calculated at 0.6 eV or less, with 1.5 eV or more for holes, were 0.5 eV too low on average. About a fifth of the library was added after this comparison: most of its magnets, ordered alloys and semimetals, every crystal of over 24 atoms, and those with Pr, Nd or a noble gas. Eleven electron barriers with those metals, seven of them Cr's, were then 0.77 eV off, or 0.43 without Cr on BN, which was 2.2 eV too low. Three more were stopped unfinished.", "properties": {"electron barrier": {"bar": "missed, with an error in a change of substrate of 0.63 eV, against a bar of 0.40 and 1.31 for predicting no change", "least_change_taken_as_resolved": "0.65 eV"}, "hole barrier": {"bar": "missed, with an error in a change of substrate of 0.80 eV, against a bar of 0.40 and 1.71 for predicting no change", "least_change_taken_as_resolved": "0.8 eV"}}, "failed": {"a barrier's change between two metals on one substrate": "an error of 0.44 eV, against a bar of 0.40 and 0.38 for predicting no change", "work of separation": "an error in a change of 1.04 J/m², against a bar of 0.45 and 0.54 for predicting no change"}}, "warnings": ["Nothing tests how far the two crystals would react in time, or whether this interface could be grown. Other faces, endings or oxygen contents can give very different values."], "caution": "Some of these results are doubtful; see the notes after them.", "substrate": {"formula": "Cu2ZnGeSe4", "space_group": "I-42m", "lattice_lengths_A": [5.562, 5.562, 11.136], "face": "(001)", "cells_in_the_ending": 1, "outer_planes_before_relaxing": "Cu, Se₂ at 1.3 Å, ZnGe at 2.8 Å (the cut goes through a plane of Cu₂, and leaves it partly filled, with Cu)", "on_the_relaxed_bare_face": "each element's outermost atom lies at a depth of 0.0 Å for Cu, 0.2 Å for Se, 1.6 Å for Zn and 1.7 Å for Ge", "hse06_gap_eV": 0.8, "r2scan_rvv10_gap_without_spin_orbit_coupling_eV": 0.11, "spin_orbit_coupling_included": true, "bare_ionisation_energy_eV": 5.18, "bare_electron_affinity_eV": 4.38}, "film": {"formula": "Ti2O", "space_group": "P-3m1", "lattice_lengths_A": [2.948, 2.948, 4.814], "face": "(01-11)", "cells_in_the_ending": 1, "outer_planes_before_relaxing": "Ti₂O, Ti₂O at 2.4 Å", "on_the_relaxed_bare_face": "each element's outermost atom lies at a depth of 0.0 Å for O and 0.1 Å for Ti", "note": "The lattice lengths are the unstrained crystal's, and the bare levels the strained film's.", "bare_work_function_eV": 3.6}, "fit": "6 cells of Ti₂O(01-11) on 3 of Cu₂ZnGeSe₄(001), with [1-213] along [100], in 92.8 Å² and 204 atoms; the film is strained by +1.1% and −4.8% in the plane and +1.2% along its normal", "values": {"electron_barrier_eV": 0.37, "hole_barrier_eV": 0.42, "work_of_separation_J_per_m2": 1.88, "shortest_distance_across_A": 2.42, "interface_dipole_eV": -1.16}, "standard_errors": {"electron_barrier_eV": 0.2, "hole_barrier_eV": 0.2, "interface_dipole_eV": 0.2}, "definitions": {"electron_barrier_eV": "The substrate's conduction edge less the Fermi level.", "hole_barrier_eV": "The Fermi level less the substrate's valence edge.", "work_of_separation_J_per_m2": "The energy to part the interface into two relaxed slabs, with the film still strained.", "shortest_distance_across_A": "The shortest distance between an atom of the substrate and one of the film.", "interface_dipole_eV": "How far joining raises the film's levels against the substrate's, from where a common vacuum level puts them.", "standard_errors": "Rough allowances for tied endings, a field in a slab, charge in r²SCAN's bands or a semimetal's gap on the k-mesh. They aren't statistical, and leave out the method's own error."}, "search": ["the learned potential PET-MAD, with D3's dispersion, relaxed 32 placings, and has a work of separation of 2.12 J/m² for this one", "Cu₂ZnGeSe₄ ends, before relaxing and in one cell of its face, in Cu, Se₂ at 1.3 Å, ZnGe at 2.8 Å (the cut goes through a plane of Cu₂, and leaves it partly filled, with Cu)", "Ti₂O ends, before relaxing and in one cell of its face, in Ti₂O, Ti₂O at 2.4 Å"], "other_endings": [], "bonding": "shortest distance across 2.42 Å (Ti–Se, the film's atom first); contacts within 1.17 times their covalent radii and 0.7 Å of both atoms' shortest: Ti–Se 14.0 per nm² at 2.42–2.89 Å, Ti–Cu 9.7 per nm² at 2.50–3.15 Å", "structure": {"cell_A": [[5.562, 0.0, 0.0], [0.0, 16.684, 0.0], [0.0, 0.0, 48.0]], "symbols": "Cu Se Se Zn Ge Se Se Cu Cu Se Se Zn Ge Se Se Cu Cu Se Se Zn Ge Se Se Cu Cu Se Se Zn Ge Se Se Cu Cu Se Se Zn Ge Se Se Cu Cu Se Se Zn Ge Se Se Cu Cu Se Se Zn Ge Se Se Cu Cu Se Se Zn Ge Se Se Cu Cu Se Se Zn Ge Se Se Cu Cu Se Se Zn Ge Se Se Cu Cu Se Se Zn Ge Se Se Cu Cu Se Se Zn Ge Se Se Cu Ti O Ti Ti O Ti Ti O Ti Ti O Ti Ti O Ti Ti O Ti Ti O Ti Ti O Ti Ti O Ti Ti O Ti Ti O Ti Ti O Ti Ti O Ti Ti O Ti Ti O Ti Ti O Ti Ti O Ti Ti O Ti Ti O Ti Ti O Ti Ti O Ti Ti O Ti Ti O Ti Ti O Ti Ti O Ti Ti O Ti Ti O Ti Ti O Ti Ti O Ti Ti O Ti Ti O Ti Ti O Ti Ti O Ti Ti O Ti Ti O Ti Ti O Ti", "substrate_atoms": 96, "positions_from_the_learned_potential_A": [[2.78, 5.58, 7.02], [1.17, 4.06, 7.21], [4.4, 1.51, 7.21], [2.78, 2.78, 8.62], [5.56, 5.56, 8.68], [4.18, 4.2, 10.12], [1.37, 1.36, 10.12], [5.56, 2.78, 11.46], [2.78, 5.56, 11.46], [4.14, 1.42, 12.81], [1.42, 4.14, 12.81], [5.56, 5.56, 14.25], [2.78, 2.78, 14.25], [1.42, 1.42, 15.69], [4.14, 4.14, 15.69], [2.78, 5.56, 17.03], [5.56, 2.78, 17.03], [1.36, 4.2, 18.38], [4.2, 1.36, 18.38], [2.78, 2.78, 19.81], [5.56, 5.56, 19.81], [4.2, 4.2, 21.25], [1.36, 1.36, 21.25], [0.0, 2.78, 22.61], [2.87, 5.67, 22.62], [4.14, 1.33, 23.88], [1.46, 4.19, 23.88], [0.04, 0.11, 25.43], [2.77, 2.73, 25.26], [1.37, 1.65, 26.84], [4.24, 3.92, 26.69], [2.05, 4.0, 27.63], [2.78, 11.14, 7.02], [1.17, 9.62, 7.21], [4.4, 7.07, 7.21], [2.78, 8.34, 8.62], [5.56, 11.12, 8.68], [4.18, 9.76, 10.12], [1.37, 6.92, 10.12], [5.56, 8.34, 11.46], [2.78, 11.12, 11.46], [4.14, 6.98, 12.81], [1.42, 9.71, 12.81], [5.56, 11.12, 14.25], [2.78, 8.34, 14.25], [1.42, 6.98, 15.69], [4.14, 9.71, 15.69], [2.78, 11.12, 17.03], [5.56, 8.34, 17.03], [1.36, 9.76, 18.38], [4.2, 6.92, 18.38], [2.78, 8.34, 19.81], [5.56, 11.12, 19.81], [4.2, 9.76, 21.25], [1.36, 6.92, 21.25], [5.56, 8.29, 22.6], [2.68, 11.04, 22.52], [4.13, 7.11, 24.09], [1.47, 9.62, 23.95], [5.43, 5.49, 25.22], [3.35, 9.07, 25.49], [0.99, 6.16, 27.42], [0.12, 9.78, 27.72], [1.92, 8.28, 27.12], [2.78, 0.02, 7.02], [1.17, 15.18, 7.21], [4.4, 12.63, 7.21], [2.78, 13.9, 8.62], [5.56, 16.68, 8.68], [4.18, 15.32, 10.12], [1.37, 12.48, 10.12], [5.56, 13.9, 11.46], [2.78, 16.68, 11.46], [4.14, 12.54, 12.81], [1.42, 15.27, 12.81], [5.56, 16.68, 14.25], [2.78, 13.9, 14.25], [1.42, 12.54, 15.69], [4.14, 15.27, 15.69], [2.78, 16.68, 17.03], [5.56, 13.9, 17.03], [1.36, 15.32, 18.38], [4.2, 12.49, 18.38], [2.78, 13.9, 19.81], [5.56, 16.68, 19.81], [4.2, 15.32, 21.25], [1.36, 12.49, 21.25], [0.05, 13.96, 22.68], [2.67, 16.57, 22.62], [4.01, 12.55, 23.76], [1.43, 15.25, 24.17], [5.18, 10.8, 25.01], [2.97, 13.75, 25.59], [1.06, 12.49, 26.49], [4.15, 16.18, 27.51], [4.76, 13.75, 27.32], [0.48, 7.95, 40.87], [4.25, 8.93, 40.98], [2.4, 9.89, 40.61], [4.44, 8.96, 38.71], [2.57, 9.92, 38.54], [1.63, 8.11, 38.4], [2.91, 10.0, 36.43], [1.94, 8.19, 36.29], [0.05, 9.16, 36.15], [2.25, 8.31, 34.16], [0.37, 9.28, 34.02], [4.98, 7.46, 33.89], [0.67, 9.32, 31.9], [5.28, 7.53, 31.68], [3.4, 8.51, 31.67], [5.53, 7.62, 29.46], [4.51, 5.81, 29.59], [1.93, 9.55, 29.46], [5.12, 10.73, 40.87], [3.33, 11.71, 40.98], [1.47, 12.67, 40.61], [3.52, 11.74, 38.71], [1.64, 12.7, 38.54], [0.71, 10.89, 38.4], [1.98, 12.78, 36.43], [1.01, 10.98, 36.29], [4.68, 11.94, 36.15], [1.32, 11.09, 34.16], [5.0, 12.06, 34.01], [4.04, 10.25, 33.89], [5.32, 12.13, 31.87], [4.36, 10.33, 31.8], [2.46, 11.3, 31.61], [4.52, 10.4, 29.77], [3.64, 8.52, 29.63], [0.87, 12.33, 29.11], [4.19, 13.51, 40.87], [2.4, 14.49, 40.98], [0.55, 15.45, 40.61], [2.59, 14.52, 38.71], [0.71, 15.49, 38.54], [5.34, 13.67, 38.4], [1.05, 15.57, 36.43], [0.09, 13.76, 36.29], [3.76, 14.72, 36.15], [0.39, 13.87, 34.16], [4.07, 14.83, 34.02], [3.11, 13.03, 33.87], [4.38, 14.91, 31.89], [3.43, 13.11, 31.76], [1.55, 14.06, 31.58], [3.64, 13.14, 29.7], [2.72, 11.36, 29.45], [0.03, 15.1, 29.39], [3.26, 16.29, 40.87], [1.47, 0.58, 40.98], [5.18, 1.55, 40.61], [1.66, 0.62, 38.71], [5.35, 1.58, 38.54], [4.42, 16.45, 38.4], [0.13, 1.66, 36.43], [4.72, 16.54, 36.29], [2.83, 0.82, 36.15], [5.03, 16.65, 34.16], [3.15, 0.93, 34.01], [2.19, 15.8, 33.88], [3.45, 1.01, 31.87], [2.51, 15.88, 31.75], [0.63, 0.16, 31.64], [2.75, 15.94, 29.67], [1.81, 14.12, 29.44], [4.69, 1.2, 29.37], [2.34, 2.39, 40.87], [0.55, 3.36, 40.98], [4.26, 4.33, 40.61], [0.74, 3.4, 38.71], [4.42, 4.36, 38.54], [3.49, 2.55, 38.4], [4.76, 4.44, 36.43], [3.79, 2.63, 36.29], [1.9, 3.6, 36.15], [4.1, 2.75, 34.16], [2.22, 3.71, 34.03], [1.27, 1.9, 33.88], [2.52, 3.77, 31.91], [1.59, 1.97, 31.71], [5.26, 2.94, 31.65], [1.83, 2.07, 29.53], [0.93, 0.22, 29.57], [3.75, 3.96, 29.43], [1.41, 5.17, 40.87], [5.18, 6.14, 40.98], [3.33, 7.11, 40.61], [5.37, 6.18, 38.71], [3.49, 7.14, 38.54], [2.56, 5.33, 38.4], [3.83, 7.22, 36.43], [2.87, 5.41, 36.29], [0.98, 6.38, 36.15], [3.18, 5.53, 34.16], [1.3, 6.49, 34.01], [0.34, 4.68, 33.89], [1.58, 6.58, 31.85], [0.65, 4.77, 31.75], [4.31, 5.73, 31.65], [0.84, 4.82, 29.68], [5.51, 2.99, 29.58], [2.77, 6.78, 29.33]], "relaxed_positions_A": [[2.78, 5.58, 7.02], [1.17, 4.06, 7.21], [4.4, 1.51, 7.21], [2.78, 2.78, 8.62], [5.56, 5.56, 8.68], [4.18, 4.2, 10.12], [1.37, 1.36, 10.12], [5.56, 2.78, 11.46], [2.78, 5.56, 11.46], [4.14, 1.42, 12.81], [1.42, 4.14, 12.81], [5.56, 5.56, 14.25], [2.78, 2.78, 14.25], [1.42, 1.42, 15.69], [4.14, 4.14, 15.69], [2.78, 5.56, 17.03], [5.56, 2.78, 17.03], [1.36, 4.2, 18.38], [4.2, 1.36, 18.38], [2.78, 2.78, 19.81], [5.56, 5.56, 19.81], [4.2, 4.2, 21.25], [1.36, 1.36, 21.25], [-0.01, 2.77, 22.59], [2.86, 5.67, 22.61], [4.16, 1.31, 23.89], [1.48, 4.15, 23.85], [0.1, 0.12, 25.43], [2.79, 2.71, 25.29], [1.31, 1.72, 26.9], [4.22, 3.95, 26.71], [2.0, 4.09, 27.61], [2.78, 11.14, 7.02], [1.17, 9.62, 7.21], [4.4, 7.07, 7.21], [2.78, 8.34, 8.62], [5.56, 11.12, 8.68], [4.18, 9.76, 10.12], [1.37, 6.92, 10.12], [5.56, 8.34, 11.46], [2.78, 11.12, 11.46], [4.14, 6.98, 12.81], [1.42, 9.71, 12.81], [5.56, 11.12, 14.25], [2.78, 8.34, 14.25], [1.42, 6.98, 15.69], [4.14, 9.71, 15.69], [2.78, 11.12, 17.03], [5.56, 8.34, 17.03], [1.36, 9.76, 18.38], [4.2, 6.92, 18.38], [2.78, 8.34, 19.81], [5.56, 11.12, 19.81], [4.2, 9.76, 21.25], [1.36, 6.92, 21.25], [5.55, 8.3, 22.58], [2.67, 11.04, 22.53], [4.13, 7.1, 24.07], [1.49, 9.6, 23.95], [5.43, 5.45, 25.16], [3.4, 9.09, 25.48], [0.9, 6.23, 27.43], [0.14, 9.84, 27.74], [1.97, 8.29, 27.12], [2.78, 0.02, 7.02], [1.17, 15.18, 7.21], [4.4, 12.63, 7.21], [2.78, 13.9, 8.62], [5.56, 16.68, 8.68], [4.18, 15.32, 10.12], [1.37, 12.48, 10.12], [5.56, 13.9, 11.46], [2.78, 16.68, 11.46], [4.14, 12.54, 12.81], [1.42, 15.27, 12.81], [5.56, 16.68, 14.25], [2.78, 13.9, 14.25], [1.42, 12.54, 15.69], [4.14, 15.27, 15.69], [2.78, 16.68, 17.03], [5.56, 13.9, 17.03], [1.36, 15.32, 18.38], [4.2, 12.49, 18.38], [2.78, 13.9, 19.81], [5.56, 16.68, 19.81], [4.2, 15.32, 21.25], [1.36, 12.49, 21.25], [0.07, 13.97, 22.67], [2.69, 16.59, 22.6], [4.02, 12.56, 23.74], [1.48, 15.25, 24.17], [5.22, 10.82, 24.99], [3.02, 13.75, 25.6], [1.06, 12.53, 26.46], [4.06, 16.19, 27.56], [4.74, 13.69, 27.38], [0.47, 7.96, 40.89], [4.24, 8.93, 41.0], [2.39, 9.89, 40.63], [4.43, 8.96, 38.73], [2.55, 9.93, 38.55], [1.62, 8.11, 38.42], [2.89, 10.01, 36.45], [1.92, 8.2, 36.31], [0.03, 9.17, 36.17], [2.23, 8.31, 34.18], [0.35, 9.28, 34.04], [4.96, 7.47, 33.9], [0.67, 9.32, 31.91], [5.26, 7.53, 31.71], [3.38, 8.51, 31.66], [5.55, 7.64, 29.47], [4.52, 5.83, 29.58], [1.94, 9.5, 29.45], [5.1, 10.74, 40.89], [3.31, 11.71, 41.0], [1.46, 12.68, 40.63], [3.5, 11.75, 38.73], [1.62, 12.71, 38.55], [0.69, 10.89, 38.42], [1.96, 12.79, 36.45], [1.0, 10.98, 36.31], [4.67, 11.95, 36.17], [1.31, 11.09, 34.18], [4.99, 12.06, 34.02], [4.03, 10.25, 33.89], [5.31, 12.14, 31.89], [4.35, 10.32, 31.82], [2.43, 11.3, 31.61], [4.52, 10.41, 29.78], [3.69, 8.52, 29.63], [0.9, 12.29, 29.06], [4.18, 13.52, 40.89], [2.38, 14.49, 41.0], [0.53, 15.46, 40.63], [2.57, 14.53, 38.73], [0.7, 15.49, 38.55], [5.33, 13.68, 38.42], [1.04, 15.57, 36.45], [0.07, 13.76, 36.31], [3.74, 14.73, 36.17], [0.38, 13.87, 34.18], [4.06, 14.84, 34.03], [3.1, 13.03, 33.87], [4.38, 14.9, 31.91], [3.4, 13.1, 31.75], [1.52, 14.06, 31.56], [3.63, 13.12, 29.68], [2.74, 11.34, 29.44], [0.04, 15.08, 29.35], [3.25, 16.3, 40.89], [1.46, 0.59, 41.0], [5.17, 1.55, 40.63], [1.65, 0.62, 38.73], [5.33, 1.59, 38.55], [4.4, 16.46, 38.42], [0.11, 1.67, 36.45], [4.7, 16.54, 36.31], [2.82, 0.83, 36.17], [5.01, 16.66, 34.18], [3.14, 0.93, 34.02], [2.17, 15.81, 33.86], [3.45, 1.02, 31.89], [2.49, 15.88, 31.75], [0.59, 0.16, 31.63], [2.73, 15.94, 29.71], [1.81, 14.11, 29.44], [4.68, 1.23, 29.32], [2.32, 2.4, 40.89], [0.53, 3.37, 41.0], [4.24, 4.33, 40.63], [0.72, 3.4, 38.73], [4.41, 4.37, 38.55], [3.47, 2.55, 38.42], [4.74, 4.45, 36.45], [3.78, 2.64, 36.31], [1.89, 3.61, 36.17], [4.09, 2.75, 34.18], [2.2, 3.71, 34.03], [1.25, 1.9, 33.89], [2.52, 3.76, 31.91], [1.56, 1.97, 31.71], [5.24, 2.95, 31.65], [1.81, 2.08, 29.51], [0.93, 0.21, 29.55], [3.72, 3.95, 29.41], [1.39, 5.18, 40.89], [5.16, 6.15, 41.0], [3.31, 7.11, 40.63], [5.35, 6.18, 38.73], [3.48, 7.15, 38.55], [2.55, 5.33, 38.42], [3.82, 7.23, 36.45], [2.85, 5.42, 36.31], [0.96, 6.39, 36.17], [3.16, 5.53, 34.18], [1.28, 6.49, 34.02], [0.32, 4.69, 33.89], [1.59, 6.58, 31.86], [0.63, 4.77, 31.77], [4.28, 5.73, 31.64], [0.83, 4.84, 29.69], [5.5, 3.02, 29.56], [2.76, 6.78, 29.23]], "largest_force_eV_per_A": 0.055}, "notes_on_the_results": {"known_limit": "Against measurements of liquid metals on crystals with a gap, this method's works of separation did worse than predicting no change. They are those of ideal, clean faces, and can be many times the measured ones, above all on diamond, SiC and nitrides. Our DFT code often warns that a k-mesh, which is shifted off Γ, lacks the crystal's symmetry. For 107 bulk crystals with that warning, the HSE06 gaps were within 0.1 eV of VASP's. Its effect on the slabs is untested. ", "warnings": ["Cu₂ZnGeSe₄'s bare levels, and so the dipole, are those of its partly filled plane, and may be far from a real surface's. So may the line-up, where the crystals hardly bond.", "The Fermi level has reached r²SCAN's own valence band, whose carriers hold it back, so the barriers are less sure. The edges are read just behind the relaxed atoms.", "The joined cell has rearranged, moving an atom of Cu in Cu₂ZnGeSe₄ by 2.5 Å, and another search could end elsewhere."]}, "run_times": ["structure search with the learned potential PET-MAD and D3 (204 atoms): 522 s on 16 vCPUs (AMD EPYC).", "r²SCAN+rVV10 potentials and edges of a bulk crystal in our DFT code (8 atoms): 9 s on 16 vCPUs (Intel Xeon).", "HSE06 band edges of a bulk crystal in our DFT code (8 atoms): 12 s on 16 vCPUs (AMD EPYC).", "r²SCAN+rVV10 relaxation of a slab in our DFT code, 3 runs (96 to 204 atoms): 318 to 2,829 s each on 16 vCPUs (Intel Xeon).", "r²SCAN+rVV10 single point of a slab in our DFT code (204 atoms): 819 s on 60 vCPUs (Intel Xeon).", "r²SCAN+rVV10 single point of a slab in our DFT code, 2 runs (96 to 108 atoms): 221 to 270 s each on 16 vCPUs (Intel Xeon)."]}